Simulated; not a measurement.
{"formula": "CaErO(BO3)", "space_group": "Pnma", "property": "effective masses", "method": {"name": "r²SCAN without spin–orbit coupling or phonons, as the bare bands' conductivity masses, averaged over each edge's carriers at 300 K", "program": "Our DFT code and BoltzTraP2 26.3.1", "known_error": "We have no test with 4f electrons in the core, and in our tests against HSE06 with spin–orbit coupling, r²SCAN's mean masses were 8% off for the electrons of 12 semiconductors and 13% off for the holes of nine, which were mostly too light."}, "notes": ["A carrier's mass is the harmonic mean over directions.", "The distance to the next band is the least at one k-point, among the states within 0.1 eV of the edge.", "Real 4f levels, which are left out, can lie within the gap, and then take the place of a band edge.", "The remaining notes are on the crystal's structure and ground state.", "Er is calculated as trivalent, with its 4f electrons held in the core, so their moment and levels are left out. Its PAW file is pslibrary's, regenerated with an added f projector that was set by agreement with VASP.", "The gap in r²SCAN is usually too narrow, but the 4f levels that are left out, above all Pr's and Tb's, can really lie inside a wide gap, and make the real one narrower still."], "structure": {"cell": {"a": 10.42, "b": 3.541, "c": 9.496}, "sites": [["Ca", "4c", 0.0842, 0.25, 0.1662], ["Er", "4c", 0.1105, 0.25, 0.5882], ["B", "4c", 0.2018, 0.25, 0.8678], ["O", "4c", 0.0076, 0.25, 0.385], ["O", "4c", 0.069, 0.25, 0.8534], ["O", "4c", 0.256, 0.25, 0.9999], ["O", "4c", 0.2754, 0.25, 0.7464]], "relaxed_in": "r²SCAN", "starting_structure": "a guess, made by putting other elements into another crystal's structure, and relaxing or resizing it with learned potentials"}, "values": {"electron_mass_mₑ": 0.57, "electron_masses_by_direction_mₑ": {"along b": 0.4, "along c": 0.67, "along a": 0.75}, "electron_density_of_states_mass_mₑ": 0.57, "effective_density_of_conduction_states_at_300_K_per_cm3": 1.1e+19, "conduction_bottom_at": "Γ", "distance_to_the_next_conduction_band_eV": 0.33, "hole_mass_mₑ": 2.6, "hole_masses_by_direction_mₑ": {"along c": 1.3, "along a": 4.3, "along b": 7.2}, "hole_density_of_states_mass_mₑ": 3.1, "effective_density_of_valence_states_at_300_K_per_cm3": 1.4e+20, "valence_top_at": "Γ", "distance_to_the_next_valence_band_eV": 0.0}, "ground_state": {"method": "r²SCAN", "program": "our DFT code", "energy_above_hull_meV_per_atom": 0, "magnetic_order_without_4f_moments": "none"}, "run_times": {"this_property": ["Our DFT code, r²SCAN single point with band energies, 6 runs (28 atoms, 32 k-points): from 9 s (bands at 51 k-points) to 52 s (bands at 175 k-points) on 16 vCPUs, summing to 3.1 min.", "BoltzTraP2, band interpolation and Boltzmann transport (28 atoms, 8 bands, 467 irreducible k-points): 9 s on 4 vCPUs (AMD EPYC).", "Together these used 50 vCPU-minutes."]}}